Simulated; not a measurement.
{"step": "Pt(MeCp)(CH3)2* → Pt(CH3)2* + (MeCp)*", "abbreviations": {"MeCp": "methylcyclopentadienyl, C6H7"}, "face": "PtSi(011)", "method": "r²SCAN+rVV10 single points in two plane-wave PAW programs, our DFT code and VASP 6.6.1 (at 600 eV, mostly on its GW or hard potentials, with real-space projectors and from a rough start in RPBE), on a saddle and the minima on its two sides, as rev-vdW-DF2 made them from a learned potential's path. They share the slab of 96 atoms, the k-mesh and the smearing. Both values are without spin, so that they can be compared. rev-vdW-DF2 found no moment at the saddle, though r²SCAN may have a lower, magnetic state. The minima needn't be the lowest states of the reactants and products, and a star marks what is adsorbed. This tests the programs, and says nothing of the functional's own error.", "bonded": {"before": "Pt to 2 Pt and 1 Si; C to 1 Si (×2)", "top": "Pt to 3 Pt and 2 Si; C to 1 Si (×2)", "after": "Pt to 3 Pt and 2 Si; C to 1 Si (×2)"}, "top_above_the_minimum_before_it_eV": {"our DFT code": 0.351, "VASP": 0.352, "difference": "0.001 eV, 0.3% of their mean size"}, "top_above_the_minimum_after_it_eV": {"our DFT code": 0.283, "VASP": 0.28, "difference": "0.003 eV, 1.1% of their mean size"}, "run_times": ["r²SCAN+rVV10 single point on a slab in our DFT code, with a search for lower electronic states, 3 runs (118 atoms): 332 to 448 s each on 16 vCPUs (Intel Xeon)."]}